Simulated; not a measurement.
{"material": "I4₁md TaP(001) on Fm-3m RbI(100)", "family": "metals on semiconductors and insulators", "design": {"substrate": "RbI", "film": "TaP", "fit": 1}, "method": "One abrupt interface between two stoichiometric slabs in vacuum, at 0 K, with the film strained to the substrate. The bulk runs that line the slabs up are on that build too, but HSE06's edges are from an earlier one, and keep the places that they have there against the middle of r²SCAN+rVV10's gap. Indices are on the axes of each space group's standard setting. Each crystal was relaxed beforehand in r²SCAN+rVV10 in VASP. The learned potential PET-MAD ranked its faces and endings, and with D3 chose the arrangement, and but for magnetic metals and some other magnets set the film's thinning and inner displacements and each slab's far face, which DFT holds as they are. On earlier builds of our DFT code (PAW, 480 eV, dipole correction), r²SCAN+rVV10 first relaxed up to 6 Å on each side of the interface, and the same atoms of each slab alone, for up to three pairs of endings. The reported pair is the one that then had the highest work of separation less the cost of its two cuts, which is the potential's less what the bare slabs gain in DFT. The (001) of TaP is cut with its metal outermost. Wherever its bare slab's outer plane isn't yet wholly of P, the method starts that slab again with its outer bilayer slid and turned over, so that each Ta lies over an atom of P in the next bilayer, and each P over one of Ta. The film is then joined to the substrate again. PET-MAD, with D3, tries 48 placings of the two relaxed slabs as rigid bodies, and r²SCAN+rVV10 relaxes the best. That cell ends 1.30 J/m² below the first, so it's reported, and its positions from the learned potential are that placing's. In the reported joined cell, TaP's outer plane is wholly of P. The other bare slab is the search's own, and may not be its lowest. Band edges are those of the unstrained bulk crystals in HSE06, plus any spin–orbit shift, lined up by the atoms' potentials in each slab's middle, and followed to the interface along any field there. The spin–orbit shifts of RbI are from r²SCAN in VASP.", "check_against_measurements": {"summary": "The barriers were compared with published measurements on 249 pairs, whatever face was measured and with a pair's two barriers related by its measured gap, and were 0.45 eV off for electrons and 0.53 for holes (root mean square), with the largest misses on wide gaps. Their differences between two substrates under one metal beat predicting none, though for electrons only narrowly without the gaps of over 5 eV, but those between two metals on one substrate didn't: they were 0.44 eV off against 0.38, though 70% of those measured at 0.2 eV or more had the right sign. The works were compared with those of 62 pairs, mostly from liquid drops on ceramics or glass and then raised by 28% (the median by which the solid metals' calculated surface energies exceed their liquids' measured surface tensions), and were 0.76 J/m² too high on average, most of all on nitrides, SiC and diamond, and their differences were worse than predicting none (1.04 against 0.54 J/m²). The dipole is unchecked. Where two metals' barriers were calculated to differ by 0.65 eV or more, the measured difference was typically a third of that, so a ranking of metals is the calculation's, and may not hold in real contacts. The 25 electron barriers that were calculated at 0.6 eV or less, with 1.5 eV or more for holes, were 0.5 eV too low on average. About a fifth of the library was added after this comparison: most of its magnets, ordered alloys and semimetals, every crystal of over 24 atoms, and those with Pr, Nd or a noble gas. Eleven electron barriers with those metals, seven of them Cr's, were then 0.77 eV off, or 0.43 without Cr on BN, which was 2.2 eV too low. Three more were stopped unfinished.", "properties": {"electron barrier": {"bar": "missed, with an error in a change of substrate of 0.63 eV, against a bar of 0.40 and 1.31 for predicting no change", "least_change_taken_as_resolved": "0.65 eV"}, "hole barrier": {"bar": "missed, with an error in a change of substrate of 0.80 eV, against a bar of 0.40 and 1.71 for predicting no change", "least_change_taken_as_resolved": "0.8 eV"}}, "failed": {"a barrier's change between two metals on one substrate": "an error of 0.44 eV, against a bar of 0.40 and 0.38 for predicting no change", "work of separation": "an error in a change of 1.04 J/m², against a bar of 0.45 and 0.54 for predicting no change"}}, "known_limit": "Against measurements of liquid metals on crystals with a gap, this method's works of separation did worse than predicting no change. They are those of ideal, clean faces, and can be many times the measured ones, above all on diamond, SiC and nitrides. Our DFT code often warns that a k-mesh, which is shifted off Γ, lacks the crystal's symmetry. For 107 bulk crystals with that warning, the HSE06 gaps were within 0.1 eV of VASP's. Its effect on the slabs is untested.", "warnings": ["Nothing tests how far the two crystals would react in time, or whether this interface could be grown. Other faces, endings or oxygen contents can give very different values."], "caution": "Some of these results are doubtful; see the notes after them.", "substrate": {"formula": "RbI", "space_group": "Fm-3m", "lattice_lengths_A": [7.315, 7.315, 7.315], "face": "(100)", "cells_in_the_ending": 1, "outer_planes_before_relaxing": "RbI, RbI at 3.7 Å", "on_the_relaxed_bare_face": "each element's outermost atom lies at a depth of 0.0 Å for I and 0.0 Å for Rb", "hse06_gap_eV": 4.61, "r2scan_rvv10_gap_without_spin_orbit_coupling_eV": 4.42, "spin_orbit_coupling_included": true, "bare_ionisation_energy_eV": 5.88, "bare_electron_affinity_eV": 1.27}, "film": {"formula": "TaP", "space_group": "I4_1md", "lattice_lengths_A": [3.318, 3.318, 11.35], "face": "(001)", "cells_in_the_ending": 1, "outer_planes_before_relaxing": "Ta, P at 0.9 Å, Ta at 2.8 Å", "on_the_relaxed_bare_face": "each element's outermost atom lies at a depth of 0.0 Å for P and 0.9 Å for Ta", "note": "The lattice lengths are the unstrained crystal's, and the bare levels the strained film's.", "bare_work_function_eV": 4.43}, "fit": "5 cells of TaP(001) on 2 of RbI(100), with [120] along [001], in 53.5 Å² and 70 atoms; the film is strained by −1.4% and −1.4% in the plane and +1.5% along its normal", "values": {"electron_barrier_eV": 2.71, "hole_barrier_eV": 1.9, "work_of_separation_J_per_m2": 0.3, "shortest_distance_across_A": 3.52, "interface_dipole_eV": 0.45}, "standard_errors": {}, "definitions": {"electron_barrier_eV": "The substrate's conduction edge less the Fermi level.", "hole_barrier_eV": "The Fermi level less the substrate's valence edge.", "work_of_separation_J_per_m2": "The energy to part the interface into two relaxed slabs, with the film still strained.", "shortest_distance_across_A": "The shortest distance between an atom of the substrate and one of the film.", "interface_dipole_eV": "How far joining raises the film's levels against the substrate's, from where a common vacuum level puts them."}, "search": ["the learned potential PET-MAD, with D3's dispersion, relaxed 32 placings, and has a work of separation of 0.81 J/m² for the first joined cell, against its own bare slabs", "RbI ends, before relaxing and in one cell of its face, in RbI, RbI at 3.7 Å", "TaP ends, before relaxing and in one cell of its face, in Ta, P at 0.9 Å, Ta at 2.8 Å"], "other_endings": [], "bonding": "shortest distance across 3.52 Å (P–I, the film's atom first); contacts within 1.17 times their covalent radii and 0.7 Å of both atoms' shortest: P–Rb 7.5 per nm² at 3.65–3.76 Å", "structure": {"cell_A": [[5.173, 5.173, 0.0], [-5.173, 5.173, 0.0], [0.0, 0.0, 44.8]], "symbols": "Rb I Rb I Rb I Rb I Rb I Rb I Rb I Rb I Rb I Rb I P Ta P Ta P Ta P Ta P Ta P Ta P Ta P Ta P Ta P Ta P Ta P Ta P Ta P Ta P Ta P Ta P Ta P Ta P Ta P Ta P Ta P Ta P Ta P Ta P Ta", "substrate_atoms": 20, "positions_from_the_learned_potential_A": [[0.0, 0.0, 7.3], [2.59, 2.59, 7.27], [-2.58, 7.77, 10.94], [-0.0, 5.17, 10.94], [0.0, 0.0, 14.6], [2.59, 2.59, 14.6], [-2.58, 7.74, 18.27], [-0.0, 10.33, 18.26], [-0.01, 10.3, 21.91], [-2.59, 7.72, 21.95], [0.0, 5.18, 7.3], [-2.59, 2.59, 7.27], [-2.58, 2.6, 10.94], [5.17, 5.17, 10.94], [-0.0, 5.17, 14.6], [-2.59, 2.59, 14.6], [2.59, 7.74, 18.27], [-0.0, 5.16, 18.26], [-0.0, 5.13, 21.9], [2.58, 7.72, 21.95], [-2.14, 4.31, 37.53], [-3.17, 6.38, 36.58], [-1.62, 5.87, 34.64], [-3.69, 4.84, 33.65], [-3.18, 6.39, 31.76], [-2.14, 4.32, 30.79], [-3.7, 4.84, 28.91], [-1.63, 5.87, 28.01], [-1.63, 5.87, 25.25], [2.51, 2.77, 26.17], [0.96, 3.28, 37.53], [-0.07, 5.35, 36.58], [1.48, 4.84, 34.64], [-0.59, 3.8, 33.65], [-0.07, 5.36, 31.76], [0.96, 3.29, 30.79], [-0.59, 3.8, 28.91], [1.48, 4.84, 28.01], [1.48, 4.84, 25.25], [-3.69, 4.84, 26.17], [2.0, 6.38, 37.53], [0.97, 8.45, 36.58], [-2.66, 2.77, 34.64], [0.45, 6.91, 33.65], [0.96, 8.46, 31.76], [1.99, 6.39, 30.79], [0.44, 6.91, 28.91], [-2.66, 2.77, 28.01], [-0.59, 8.98, 25.25], [-0.59, 3.8, 26.17], [-0.07, 0.18, 37.53], [-1.1, 2.24, 36.58], [0.45, 1.73, 34.64], [3.55, 5.87, 33.65], [-1.11, 2.25, 31.76], [-0.07, 0.18, 30.79], [3.55, 5.87, 28.91], [0.44, 1.74, 28.01], [-2.66, 2.77, 25.25], [0.44, 6.91, 26.17], [-1.11, 7.42, 37.53], [3.03, 4.31, 36.58], [-0.59, 8.98, 34.64], [2.52, 2.77, 33.65], [3.03, 4.32, 31.76], [-1.11, 7.43, 30.79], [2.51, 2.77, 28.91], [-0.59, 8.98, 28.01], [0.44, 1.74, 25.24], [3.55, 5.87, 26.17]], "relaxed_positions_A": [[0.0, 0.0, 7.3], [2.59, 2.59, 7.27], [-2.58, 7.77, 10.94], [-0.0, 5.17, 10.94], [0.0, 0.0, 14.6], [2.59, 2.59, 14.6], [-2.59, 7.76, 18.29], [0.0, 10.34, 18.27], [0.0, 10.35, 21.91], [-2.61, 7.8, 22.01], [0.0, 5.18, 7.3], [-2.59, 2.59, 7.27], [-2.58, 2.6, 10.94], [5.17, 5.17, 10.94], [0.0, 5.17, 14.6], [-2.59, 2.59, 14.6], [2.58, 7.75, 18.21], [-0.01, 5.17, 18.27], [-0.04, 5.18, 21.93], [2.57, 7.74, 21.79], [-2.14, 4.31, 37.53], [-3.17, 6.38, 36.58], [-1.62, 5.87, 34.64], [-3.69, 4.83, 33.65], [-3.17, 6.38, 31.76], [-2.14, 4.32, 30.79], [-3.69, 4.83, 28.91], [-1.63, 5.87, 28.0], [-1.62, 5.86, 25.24], [2.52, 2.76, 26.14], [0.97, 3.27, 37.53], [-0.07, 5.34, 36.58], [1.48, 4.83, 34.64], [-0.58, 3.8, 33.65], [-0.07, 5.35, 31.76], [0.96, 3.28, 30.79], [-0.59, 3.8, 28.91], [1.48, 4.83, 28.0], [1.48, 4.84, 25.24], [-3.69, 4.84, 26.18], [2.0, 6.38, 37.53], [0.97, 8.44, 36.58], [-2.65, 2.76, 34.64], [0.45, 6.9, 33.65], [0.96, 8.45, 31.76], [2.0, 6.38, 30.79], [0.44, 6.9, 28.91], [-2.66, 2.76, 28.02], [-0.57, 8.97, 25.25], [-0.58, 3.79, 26.18], [-0.07, 0.17, 37.53], [-1.1, 2.24, 36.58], [0.45, 1.73, 34.64], [3.55, 5.87, 33.65], [-1.11, 2.25, 31.76], [-0.07, 0.18, 30.79], [3.55, 5.87, 28.91], [0.45, 1.73, 28.0], [-2.66, 2.76, 25.3], [0.44, 6.91, 26.18], [-1.1, 7.41, 37.53], [3.04, 4.31, 36.58], [-0.58, 8.97, 34.64], [2.52, 2.76, 33.65], [3.03, 4.32, 31.76], [-1.11, 7.42, 30.79], [2.51, 2.76, 28.91], [-0.59, 8.97, 28.01], [0.43, 1.73, 25.23], [3.54, 5.86, 26.18]], "largest_force_eV_per_A": 0.022}, "notes_on_the_results": {"warnings": ["TaP has few states at its Fermi level, which its faces, strain or doping can therefore move, and it's calculated without spin–orbit coupling.", "The joined cell has rearranged, moving an atom of Ta in TaP by 2.0 Å, and another search could end elsewhere.", "Alone, the slab of TaP has rearranged, moving an atom of Ta by 2.0 Å, much as in the joined cell. Its bare levels are that slab's, and the work is measured against it.", "The new slab is one more start, and not a search of the face's reconstructions, and the second joined cell is one more placing. A lower joined cell would have a higher work, and could have another line-up and dipole. The comparison with measurements had each search's own bare slabs and joined cell, so it doesn't test a work that is found this way."]}, "run_times": ["structure search with the learned potential PET-MAD and D3 (70 atoms): 78 s on 16 vCPUs (AMD EPYC).", "r²SCAN+rVV10 potentials and edges of a bulk crystal in our DFT code (2 atoms): 3 s on 16 vCPUs (AMD EPYC).", "HSE06 band edges of a bulk crystal in our DFT code (2 atoms): 5 s on 16 vCPUs (AMD EPYC).", "r²SCAN+rVV10 relaxation of a slab in our DFT code, 3 runs (20 to 70 atoms): 25 to 142 s each on 16 vCPUs (Intel Xeon).", "r²SCAN+rVV10 single point of a slab in our DFT code (70 atoms): 179 s on 60 vCPUs (Intel Xeon).", "r²SCAN+rVV10 single point of a slab in our DFT code, 2 runs (20 to 50 atoms): 66 to 89 s each on 16 vCPUs (Intel Xeon).", "r²SCAN+rVV10 single point of a slab in our DFT code, 4 runs (50 to 70 atoms): 51 to 258 s each on 16 vCPUs (AMD EPYC).", "r²SCAN+rVV10 single point of a slab in our DFT code (20 atoms): 75 s on 8 vCPUs (Intel Xeon).", "potentials and band edges of a bulk crystal in our DFT code, in r²SCAN+rVV10 (2 atoms): 4 s on 16 vCPUs (Intel Xeon).", "r²SCAN+rVV10 relaxation of a slab in our DFT code, 2 runs (50 to 70 atoms): 69 to 70 s each on 8 vCPUs (AMD EPYC).", "search of a film's placings with the learned potential PET-MAD and D3 (70 atoms): 29 s on 16 vCPUs (Intel Xeon).", "HSE06 band edges of RbI, at listed points and over the zone, in our DFT code (2 atoms): 14 s on 16 vCPUs (AMD EPYC)."]}